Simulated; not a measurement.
{"series": "Wet etching by HO₂⁻, keeping its O–O bond, with 3 further water molecules: M(OH)₃–NHM(OH)₃", "what_changes": "the element M", "about": "These values are gathered from the members' own records, and the series may have further members that aren't given here. A pair of members is compared in the methods that have both. The methods disagree on it if two put it in opposite orders, each by more than any stated margin, and it's otherwise too close to tell if one is within that margin. Signs are counted likewise. A percentage is null where the mean size is within the margin. Agreement between methods doesn't show that they're right.", "quantities": [{"quantity": "the free-energy barrier at 25 °C, in kJ/mol, as the largest rise from the separate reactants, their complex or an intermediate", "methods_and_checks": ["Each cluster is a free molecule, whose name gives the bond that breaks after a dash, or as atoms 1 and 2 of its SMILES, and one step's rate isn't a film's etch rate. The functionals' values are def2-TZVPD single points by PySCF 2.15.1, in SMD water unless another continuum is named, on B3LYP-D4's structures, which a learned potential proposed, and with B3LYP-D4's vibrations. Any CCSD(T) is Psi4 1.11's DLPNO, with MP2's correction to the basis limit and ωB97M-V's solvation. The separate reactants are the cluster alone, and the etchant with its waters, each at 1 mol/L but for water, which is pure. Every method's barrier is along the path whose top is the lowest found by ωB97M-V, though it may start from a minimum beside that path, and every method's highest free energy is on that same path, which needn't be the lowest by the other methods. These calculations missed their check against measurements. ωB97M-V's barriers are 13 kJ/mol (17%) off on average for molecules in water, and order 49 of 53 clearly different pairs rightly, but its differences are about as far off as the measured ones are large. Against films' etch rates it's 27 kJ/mol (30%) off for Si, Ge and their compounds, and 44 (54%) too low for metals' oxides. It orders only 24 of 35 clear pairs of films rightly, and wrongly makes nitride faster than silica in dilute HF, and Ge slower than Si in H₂O₂.", {"for": ["Ti(OH)₃–NHTi(OH)₃"], "about": "A metal starts with at most four neighbours here, fewer than it has in many solids, and so may react far more easily than its film. Its levels include its uptake of water, which is taken to be fast, so they aren't like for like with a nonmetal's. It can take up only the case's own few waters, which it shares with any second metal, so it may still have too few."}], "members": [{"member": "Si(OH)₃–NHSi(OH)₃", "note": "Associative.", "ωB97M-V": 49.3, "PBE0-D3(BJ)": 47.6, "r²SCAN-D4": 41.2, "LC-ωPBE-D3(BJ)": 46.9, "ωB97M-V in C-PCM": 52.8}, {"member": "Ti(OH)₃–NHTi(OH)₃", "note": "Binding first. The cluster's form has NH₂(Ti)(Ti) and O(Ti) in place of the named form's NH(Ti)(Ti) and OH(Ti), since none was found that is clearly lower by ωB97M-V.", "ωB97M-V": 24.7, "PBE0-D3(BJ)": 23.6, "r²SCAN-D4": 20.4, "LC-ωPBE-D3(BJ)": 32.3, "ωB97M-V in C-PCM": 15.5}], "agreement": {"margin": 4.0, "all methods": {"on_each_member's_sign": {"agree": 2, "disagree": 0}, "on_each_pair's_order": {"agree": 1, "disagree": 0}}, "PBE0-D3(BJ) against ωB97M-V": {"on_each_member's_sign": {"agree": 2, "disagree": 0}, "on_each_pair's_order": {"agree": 1, "disagree": 0}, "mean_difference": -1.4, "mean_absolute_difference_as_percent_of_the_mean_size": 3.8, "mean_absolute_difference_in_changes_between_members_as_percent_of_their_mean_size": 2.4}, "r²SCAN-D4 against ωB97M-V": {"on_each_member's_sign": {"agree": 2, "disagree": 0}, "on_each_pair's_order": {"agree": 1, "disagree": 0}, "mean_difference": -6.2, "mean_absolute_difference_as_percent_of_the_mean_size": 16.8, "mean_absolute_difference_in_changes_between_members_as_percent_of_their_mean_size": 15.4}, "LC-ωPBE-D3(BJ) against ωB97M-V": {"on_each_member's_sign": {"agree": 2, "disagree": 0}, "on_each_pair's_order": {"agree": 1, "disagree": 0}, "mean_difference": 2.6, "mean_absolute_difference_as_percent_of_the_mean_size": 13.5, "mean_absolute_difference_in_changes_between_members_as_percent_of_their_mean_size": 40.7}, "ωB97M-V in C-PCM against ωB97M-V": {"on_each_member's_sign": {"agree": 2, "disagree": 0}, "on_each_pair's_order": {"agree": 1, "disagree": 0}, "mean_difference": -2.85, "mean_absolute_difference_as_percent_of_the_mean_size": 17.2, "mean_absolute_difference_in_changes_between_members_as_percent_of_their_mean_size": 51.6}}}, {"quantity": "the path's highest free energy above the separate reactants at 25 °C, in kJ/mol", "methods_and_checks": ["Each cluster is a free molecule, whose name gives the bond that breaks after a dash, or as atoms 1 and 2 of its SMILES, and one step's rate isn't a film's etch rate. The functionals' values are def2-TZVPD single points by PySCF 2.15.1, in SMD water unless another continuum is named, on B3LYP-D4's structures, which a learned potential proposed, and with B3LYP-D4's vibrations. Any CCSD(T) is Psi4 1.11's DLPNO, with MP2's correction to the basis limit and ωB97M-V's solvation. The separate reactants are the cluster alone, and the etchant with its waters, each at 1 mol/L but for water, which is pure. Every method's barrier is along the path whose top is the lowest found by ωB97M-V, though it may start from a minimum beside that path, and every method's highest free energy is on that same path, which needn't be the lowest by the other methods. These calculations missed their check against measurements. ωB97M-V's barriers are 13 kJ/mol (17%) off on average for molecules in water, and order 49 of 53 clearly different pairs rightly, but its differences are about as far off as the measured ones are large. Against films' etch rates it's 27 kJ/mol (30%) off for Si, Ge and their compounds, and 44 (54%) too low for metals' oxides. It orders only 24 of 35 clear pairs of films rightly, and wrongly makes nitride faster than silica in dilute HF, and Ge slower than Si in H₂O₂.", {"for": ["Ti(OH)₃–NHTi(OH)₃"], "about": "A metal starts with at most four neighbours here, fewer than it has in many solids, and so may react far more easily than its film. Its levels include its uptake of water, which is taken to be fast, so they aren't like for like with a nonmetal's. It can take up only the case's own few waters, which it shares with any second metal, so it may still have too few."}], "members": [{"member": "Si(OH)₃–NHSi(OH)₃", "ωB97M-V": 45.5, "PBE0-D3(BJ)": 38.0, "r²SCAN-D4": 26.4, "LC-ωPBE-D3(BJ)": 46.9, "ωB97M-V in C-PCM": 39.4}, {"member": "Ti(OH)₃–NHTi(OH)₃", "ωB97M-V": -46.5, "PBE0-D3(BJ)": -34.9, "LC-ωPBE-D3(BJ)": -35.5, "ωB97M-V in C-PCM": -66.1}]}]}